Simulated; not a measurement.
{"material": "Im-3 IrAs₃(110) on P2₁2₁2₁ BaGeO₃(001)", "family": "junctions of semiconductors and insulators", "design": {"substrate": "BaGeO3", "film": "IrAs3", "fit": 1}, "method": "One abrupt interface between two stoichiometric slabs in vacuum, at 0 K, with the film strained to the substrate. Indices are on the axes of each space group's standard setting. Each crystal was relaxed beforehand in r²SCAN+rVV10 in VASP. The learned potential PET-MAD ranked its faces and endings, and with D3 chose the arrangement, and but for magnetic metals and some other magnets set the film's thinning and inner displacements and each slab's far face, which DFT holds as they are. r²SCAN+rVV10 in our DFT code (PAW, 480 eV, dipole correction) relaxed up to 6 Å on each side of the interface, and the same atoms of each slab alone, for up to three pairs of endings. The values are those of the pair with the highest work of separation less the cost of its two cuts, which is the potential's less what the bare slabs gain in DFT. Band edges are those of the unstrained bulk crystals in HSE06, plus any spin–orbit shift from r²SCAN in VASP, lined up by the atoms' potentials in each slab's middle, and followed to the interface along any field there.", "check_against_measurements": {"summary": "The valence offsets were compared with published measurements on 103 pairs, whatever face was measured, and the conduction offsets on 40, many of them derived from measured gaps. They were 0.91 and 0.93 eV off (root mean square). Half of the valence offsets were within 0.38 eV, but 19 missed by over 1 eV, and the worst by 3.9 eV. Sorted afterwards, those with a face that is said to be made neutral by a partly filled plane, or with a warning of a field, did no better than predicting no change, and those with a gap of over 6 eV were about 1.2 eV off. The work and the dipole are unchecked. About a fifth of the library was added after this comparison: most of its magnets, ordered alloys and semimetals, every crystal of over 24 atoms, and those with Pr, Nd or a noble gas.", "properties": {"valence offset": {"bar": "missed, with a mean error in a change of 0.92 eV, against a bar of 0.35 and 1.76 for predicting no change", "least_change_taken_as_resolved": "0.95 eV"}, "conduction offset": {"bar": "missed, with a mean error in a change of 0.70 eV, against a bar of 0.35 and 1.42 for predicting no change", "least_change_taken_as_resolved": "0.95 eV"}}}, "warnings": ["Nothing tests how far the two crystals would react in time, or whether this interface could be grown. Other faces, endings or oxygen contents can give very different values."], "caution": "Some of these results are doubtful; see the notes after them.", "substrate": {"formula": "BaGeO3", "space_group": "P2_12_12_1", "lattice_lengths_A": [4.594, 5.7, 12.793], "face": "(001)", "cells_in_the_ending": 1, "outer_planes_before_relaxing": "O, Ba at 0.5 Å, GeO at 1.2 Å, O at 1.6 Å", "on_the_relaxed_bare_face": "each element's outermost atom lies at a depth of 0.0 Å for O, 0.4 Å for Ba and 1.1 Å for Ge", "hse06_gap_eV": 5.51, "r2scan_rvv10_gap_without_spin_orbit_coupling_eV": 4.32, "spin_orbit_coupling_included": true, "bare_ionisation_energy_eV": 6.62, "bare_electron_affinity_eV": 1.11}, "film": {"formula": "IrAs3", "space_group": "Im-3", "lattice_lengths_A": [8.492, 8.492, 8.492], "face": "(110)", "cells_in_the_ending": 1, "outer_planes_before_relaxing": "Ir, As₂ at 0.9 Å, As at 1.2 Å, As₂ at 2.1 Å (the cut goes through a plane of Ir₂, and leaves it partly filled, with Ir)", "on_the_relaxed_bare_face": "each element's outermost atom lies at a depth of 0.0 Å for Ir and 0.4 Å for As", "note": "The lattice lengths are the unstrained crystal's, and the bare levels the strained film's.", "hse06_gap_eV": 0.73, "r2scan_rvv10_gap_without_spin_orbit_coupling_eV": 0.4, "spin_orbit_coupling_included": true, "bare_ionisation_energy_eV": 4.45, "bare_electron_affinity_eV": 3.73}, "fit": "2 cells of IrAs₃(110) on 4 of BaGeO₃(001), with [1-11] along [110], in 104.7 Å² and 248 atoms; the film is strained by +4.4% and −1.6% in the plane and −0.3% along its normal", "values": {"valence_offset_eV": 3.83, "conduction_offset_eV": -0.95, "work_of_separation_J_per_m2": 0.63, "shortest_distance_across_A": 2.02, "interface_dipole_eV": 1.66, "alignment": "straddling (type I), with the lower conduction edge in IrAs₃ and the higher valence edge in IrAs₃"}, "standard_errors": {}, "definitions": {"valence_offset_eV": "The film's valence edge less the substrate's.", "conduction_offset_eV": "The film's conduction edge less the substrate's.", "work_of_separation_J_per_m2": "The energy to part the interface into two relaxed slabs, with the film still strained.", "shortest_distance_across_A": "The shortest distance between an atom of the substrate and one of the film.", "interface_dipole_eV": "How far joining raises the film's levels against the substrate's, from where a common vacuum level puts them."}, "search": ["the learned potential PET-MAD, with D3's dispersion, relaxed 32 placings of 2 pairs of endings, and has a work of separation of 0.71 J/m² for this one", "BaGeO₃ ends, before relaxing and in one cell of its face, in O, Ba at 0.5 Å, GeO at 1.2 Å, O at 1.6 Å", "IrAs₃ ends, before relaxing and in one cell of its face, in Ir, As₂ at 0.9 Å, As at 1.2 Å, As₂ at 2.1 Å (the cut goes through a plane of Ir₂, and leaves it partly filled, with Ir)"], "other_endings": ["in the same DFT with IrAs₃ ending in IrAs, As₂ at 0.9 Å, As at 1.8 Å, As₂ at 2.1 Å (the cut goes through a plane of Ir₂As₂, and leaves it partly filled, with IrAs), which ranks 0.20 J/m² behind: valence offset +3.85 eV, conduction offset −0.92 eV, dipole +1.61 eV and work of separation 0.61 J/m², with a bare ionisation energy of 4.37 eV for IrAs₃ and Ir–O nearest across (its joined cell's furthest atom, of As, moved 0.88 Å; less sure, for next to no gap in the joined cell and states deep in a bare slab's gap)"], "bonding": "shortest distance across 2.02 Å (Ir–O, the film's atom first); contacts within 1.17 times their covalent radii and 0.7 Å of both atoms' shortest: Ir–O 1.9 per nm² at 2.02–2.15 Å, As–Ba 4.8 per nm² at 3.42–3.65 Å", "structure": {"cell_A": [[4.594, 5.7, 0.0], [-9.187, 11.4, 0.0], [0.0, 0.0, 56.0]], "symbols": "O Ba O Ge O O Ge O Ba O O Ba O Ge O O Ge O Ba O O Ba O Ge O O Ge O Ba O O Ba O Ge O O Ge O Ba O O Ba O Ge O O Ge O Ba O O Ba O Ge O O Ge O Ba O O Ba O Ge O O Ge O Ba O O Ba O Ge O O Ge O Ba O O Ba O Ge O O Ge O Ba O O Ba O Ge O O Ge O Ba O O Ba O Ge O O Ge O Ba O O Ba O Ge O O Ge O Ba O Ir As As As As As As Ir Ir As As As As As As Ir Ir As As As As As As Ir Ir As As As As As As Ir Ir As As As As As As Ir Ir As As As As As As Ir Ir As As As As As As Ir Ir As As As As As As Ir Ir As As As As As As Ir Ir As As As As As As Ir Ir As As As As As As Ir Ir As As As As As As Ir Ir As As As As As As Ir Ir As As As As As As Ir Ir As As As As As As Ir Ir As As As As As As Ir", "substrate_atoms": 120, "positions_from_the_learned_potential_A": [[-3.52, 10.94, 6.82], [-1.29, 6.71, 7.22], [-3.52, 8.0, 7.75], [-3.81, 9.69, 7.94], [-1.01, 9.71, 8.27], [-3.31, 10.13, 9.64], [-1.53, 10.26, 9.9], [-1.24, 6.27, 9.99], [-3.6, 7.5, 10.71], [-1.19, 9.2, 11.21], [-3.42, 6.34, 13.08], [-1.04, 10.37, 13.56], [-3.4, 9.15, 14.21], [-3.11, 7.45, 14.36], [-1.32, 7.35, 14.68], [-3.62, 6.9, 16.0], [-0.81, 6.8, 16.32], [-1.1, 10.8, 16.47], [-3.34, 9.58, 17.12], [-1.13, 7.91, 17.6], [-3.53, 10.71, 19.52], [-1.22, 6.69, 19.92], [-3.48, 7.92, 20.69], [-3.8, 9.61, 20.81], [-0.94, 9.85, 21.06], [-3.29, 10.2, 22.43], [-1.47, 10.28, 22.74], [-1.21, 6.35, 22.64], [-3.49, 7.45, 23.47], [-1.13, 9.03, 23.83], [-8.11, 10.94, 6.82], [-1.29, 12.41, 7.22], [-3.52, 13.7, 7.75], [-3.81, 15.39, 7.94], [-5.61, 9.71, 8.27], [-7.91, 10.13, 9.64], [-6.13, 10.26, 9.9], [-1.24, 11.97, 9.99], [-3.6, 13.2, 10.71], [-5.78, 9.2, 11.21], [-3.42, 12.04, 13.08], [-5.63, 10.37, 13.56], [-3.4, 14.85, 14.21], [-3.11, 13.15, 14.36], [-5.92, 7.35, 14.68], [-3.62, 12.6, 16.0], [-5.4, 6.8, 16.32], [-5.69, 10.8, 16.47], [-3.34, 15.28, 17.12], [-5.72, 7.91, 17.6], [-8.05, 10.68, 19.53], [-1.27, 12.42, 19.96], [-3.63, 13.58, 20.62], [-3.9, 15.28, 20.76], [-5.6, 9.63, 21.12], [-7.95, 9.96, 22.45], [-6.2, 10.17, 22.71], [-1.22, 11.98, 22.86], [-3.74, 12.98, 23.35], [-5.76, 9.03, 23.96], [1.08, 5.24, 6.82], [-5.88, 12.41, 7.22], [1.07, 2.3, 7.75], [0.78, 3.98, 7.94], [-5.61, 15.41, 8.27], [1.28, 4.43, 9.64], [3.06, 4.56, 9.9], [-5.83, 11.97, 9.99], [1.0, 1.8, 10.71], [-5.78, 14.9, 11.21], [-8.02, 12.04, 13.08], [3.55, 4.67, 13.56], [1.2, 3.45, 14.21], [-7.7, 13.15, 14.36], [-5.92, 13.05, 14.68], [-8.21, 12.6, 16.0], [-5.4, 12.5, 16.32], [3.49, 5.1, 16.47], [1.26, 3.88, 17.12], [-5.72, 13.61, 17.6], [1.05, 5.0, 19.52], [-5.92, 12.34, 19.88], [1.17, 2.23, 20.74], [0.84, 3.92, 20.84], [-5.63, 15.57, 21.06], [1.32, 4.59, 22.44], [3.1, 4.61, 22.78], [-5.96, 11.84, 22.92], [1.04, 1.86, 23.63], [-5.82, 14.68, 23.83], [-3.52, 5.24, 6.82], [3.3, 6.71, 7.22], [1.07, 8.0, 7.75], [0.78, 9.69, 7.94], [-1.01, 4.01, 8.27], [-3.31, 4.43, 9.64], [-1.53, 4.56, 9.9], [3.35, 6.27, 9.99], [1.0, 7.5, 10.71], [-1.19, 3.5, 11.21], [1.17, 6.34, 13.08], [-1.04, 4.67, 13.56], [1.2, 9.15, 14.21], [1.49, 7.45, 14.36], [-1.32, 1.65, 14.68], [0.98, 6.9, 16.0], [-0.81, 1.1, 16.32], [-1.1, 5.1, 16.47], [1.26, 9.58, 17.12], [-1.13, 2.21, 17.6], [-3.34, 4.97, 19.56], [3.32, 6.78, 20.02], [1.08, 7.91, 20.77], [0.84, 9.62, 20.86], [-0.94, 3.86, 21.24], [-3.21, 4.42, 22.53], [-1.43, 4.65, 22.77], [3.43, 6.29, 22.97], [0.94, 7.45, 23.6], [-0.91, 3.87, 24.23], [-7.87, 12.72, 49.18], [-6.09, 14.14, 48.69], [2.01, 5.01, 48.6], [-7.43, 10.56, 48.35], [0.15, 1.97, 47.31], [-0.29, 4.41, 47.36], [-5.65, 10.93, 46.62], [2.95, 6.21, 46.54], [-4.99, 13.39, 46.57], [-4.5, 15.82, 46.48], [1.32, 4.79, 45.51], [-7.18, 13.77, 45.58], [-7.38, 10.49, 44.73], [-3.96, 12.7, 44.43], [-0.98, 1.61, 44.42], [-2.15, 14.07, 43.53], [-7.89, 12.65, 43.53], [1.96, 6.89, 42.65], [-5.63, 12.28, 42.65], [0.77, 3.4, 42.35], [-3.28, 14.78, 41.47], [-8.52, 11.51, 41.45], [2.45, 3.8, 40.58], [-5.02, 13.36, 40.54], [3.02, 6.23, 40.54], [-1.0, 2.96, 40.5], [-6.76, 11.94, 39.61], [-6.11, 9.5, 39.62], [0.67, 3.37, 38.72], [4.07, 5.58, 38.42], [-4.42, 14.43, 38.42], [-7.9, 12.65, 37.54], [-6.75, 8.37, 37.55], [-6.08, 14.01, 36.66], [2.41, 5.16, 36.67], [-7.27, 10.52, 36.37], [0.17, 1.95, 35.48], [-0.48, 4.39, 35.46], [-5.59, 10.93, 34.59], [3.02, 6.24, 34.55], [-5.02, 13.36, 34.55], [-4.45, 15.79, 34.51], [1.27, 4.81, 33.62], [-7.26, 13.78, 33.64], [-7.37, 10.5, 32.73], [-3.97, 12.71, 32.44], [-0.98, 1.61, 32.44], [-2.15, 14.07, 31.56], [-7.89, 12.65, 31.56], [1.95, 6.9, 30.63], [-5.63, 12.29, 30.67], [0.77, 3.4, 30.36], [-3.35, 14.75, 29.56], [-8.6, 11.48, 29.59], [2.48, 3.83, 28.6], [-5.04, 13.37, 28.52], [3.06, 6.22, 28.51], [-0.99, 2.96, 28.47], [-6.95, 11.87, 27.78], [-6.1, 9.54, 27.88], [0.83, 3.32, 26.82], [-4.59, 17.03, 26.51], [-4.2, 14.55, 26.48], [-6.52, 8.65, 25.8], [-0.98, 9.87, 49.18], [-3.79, 5.59, 48.69], [-4.88, 7.86, 48.6], [-0.54, 7.71, 48.35], [-2.15, 10.52, 47.31], [-2.58, 12.96, 47.36], [1.24, 8.08, 46.62], [-3.94, 9.06, 46.54], [-2.7, 4.84, 46.57], [-2.2, 7.27, 46.48], [-5.57, 7.64, 45.51], [-0.29, 10.92, 45.58], [-0.48, 7.64, 44.73], [-1.67, 4.15, 44.43], [-3.28, 10.16, 44.42], [0.14, 5.52, 43.53], [-1.0, 9.8, 43.53], [-4.93, 9.74, 42.65], [1.27, 9.43, 42.65], [-1.53, 11.95, 42.35], [-0.98, 6.23, 41.47], [-1.63, 8.66, 41.45], [-4.44, 6.65, 40.58], [-2.73, 4.81, 40.54], [-3.87, 9.08, 40.54], [-3.3, 11.51, 40.5], [0.13, 9.09, 39.61], [0.78, 6.65, 39.62], [-1.63, 11.92, 38.72], [-2.82, 8.43, 38.42], [-2.12, 5.88, 38.42], [-1.01, 9.8, 37.54], [0.14, 5.52, 37.55], [-3.78, 5.46, 36.66], [-4.48, 8.01, 36.67], [-0.38, 7.67, 36.37], [-2.13, 10.5, 35.48], [-2.78, 12.94, 35.46], [1.3, 8.08, 34.59], [-3.87, 9.09, 34.55], [-2.72, 4.81, 34.55], [-2.15, 7.24, 34.51], [-5.62, 7.66, 33.62], [-0.37, 10.93, 33.64], [-0.48, 7.65, 32.73], [-1.67, 4.16, 32.44], [-3.27, 10.16, 32.44], [0.14, 5.52, 31.56], [-1.0, 9.8, 31.56], [-4.92, 9.76, 30.7], [1.26, 9.44, 30.66], [-1.53, 11.96, 30.36], [-1.01, 6.13, 29.47], [-1.65, 8.57, 29.58], [-4.43, 6.71, 28.61], [-2.8, 4.81, 28.5], [-3.79, 9.12, 28.61], [-3.24, 11.58, 28.47], [-0.04, 8.9, 27.71], [0.73, 6.48, 27.55], [-1.52, 12.19, 26.7], [-2.37, 8.54, 26.61], [-2.32, 6.03, 26.39], [-0.2, 5.18, 25.78]], "relaxed_positions_A": [[-3.52, 10.94, 6.82], [-1.29, 6.71, 7.22], [-3.52, 8.0, 7.75], [-3.81, 9.69, 7.94], [-1.01, 9.71, 8.27], [-3.31, 10.13, 9.64], [-1.53, 10.26, 9.9], [-1.24, 6.27, 9.99], [-3.6, 7.5, 10.71], [-1.19, 9.2, 11.21], [-3.42, 6.34, 13.08], [-1.04, 10.37, 13.56], [-3.4, 9.15, 14.21], [-3.11, 7.45, 14.36], [-1.32, 7.35, 14.68], [-3.62, 6.9, 16.0], [-0.81, 6.8, 16.32], [-1.1, 10.8, 16.47], [-3.34, 9.58, 17.12], [-1.13, 7.91, 17.6], [-3.54, 10.72, 19.5], [-1.23, 6.72, 19.94], [-3.49, 7.93, 20.65], [-3.81, 9.61, 20.79], [-0.94, 9.86, 21.03], [-3.29, 10.21, 22.4], [-1.48, 10.29, 22.72], [-1.2, 6.37, 22.67], [-3.51, 7.47, 23.48], [-1.13, 9.04, 23.8], [-8.11, 10.94, 6.82], [-1.29, 12.41, 7.22], [-3.52, 13.7, 7.75], [-3.81, 15.39, 7.94], [-5.61, 9.71, 8.27], [-7.91, 10.13, 9.64], [-6.13, 10.26, 9.9], [-1.24, 11.97, 9.99], [-3.6, 13.2, 10.71], [-5.78, 9.2, 11.21], [-3.42, 12.04, 13.08], [-5.63, 10.37, 13.56], [-3.4, 14.85, 14.21], [-3.11, 13.15, 14.36], [-5.92, 7.35, 14.68], [-3.62, 12.6, 16.0], [-5.4, 6.8, 16.32], [-5.69, 10.8, 16.47], [-3.34, 15.28, 17.12], [-5.72, 7.91, 17.6], [-8.05, 10.7, 19.49], [-1.29, 12.43, 19.97], [-3.63, 13.6, 20.57], [-3.9, 15.3, 20.73], [-5.61, 9.64, 21.11], [-7.96, 9.99, 22.41], [-6.21, 10.18, 22.7], [-1.23, 12.0, 22.82], [-3.75, 13.01, 23.35], [-5.79, 9.05, 23.96], [1.08, 5.24, 6.82], [-5.88, 12.41, 7.22], [1.07, 2.3, 7.75], [0.78, 3.98, 7.94], [-5.61, 15.41, 8.27], [1.28, 4.43, 9.64], [3.06, 4.56, 9.9], [-5.83, 11.97, 9.99], [1.0, 1.8, 10.71], [-5.78, 14.9, 11.21], [-8.02, 12.04, 13.08], [3.55, 4.67, 13.56], [1.2, 3.45, 14.21], [-7.7, 13.15, 14.36], [-5.92, 13.05, 14.68], [-8.21, 12.6, 16.0], [-5.4, 12.5, 16.32], [3.49, 5.1, 16.47], [1.26, 3.88, 17.12], [-5.72, 13.61, 17.6], [1.03, 5.02, 19.48], [-5.93, 12.35, 19.9], [1.15, 2.25, 20.7], [0.82, 3.94, 20.8], [-5.64, 15.59, 21.02], [1.3, 4.63, 22.39], [3.08, 4.63, 22.74], [-5.96, 11.86, 22.87], [1.05, 1.86, 23.65], [-5.86, 14.7, 23.76], [-3.52, 5.24, 6.82], [3.3, 6.71, 7.22], [1.07, 8.0, 7.75], [0.78, 9.69, 7.94], [-1.01, 4.01, 8.27], [-3.31, 4.43, 9.64], [-1.53, 4.56, 9.9], [3.35, 6.27, 9.99], [1.0, 7.5, 10.71], [-1.19, 3.5, 11.21], [1.17, 6.34, 13.08], [-1.04, 4.67, 13.56], [1.2, 9.15, 14.21], [1.49, 7.45, 14.36], [-1.32, 1.65, 14.68], [0.98, 6.9, 16.0], [-0.81, 1.1, 16.32], [-1.1, 5.1, 16.47], [1.26, 9.58, 17.12], [-1.13, 2.21, 17.6], [-3.35, 4.99, 19.54], [3.31, 6.8, 20.03], [1.08, 7.94, 20.75], [0.84, 9.64, 20.84], [-0.96, 3.9, 21.21], [-3.21, 4.45, 22.51], [-1.43, 4.67, 22.76], [3.42, 6.32, 22.91], [0.97, 7.5, 23.59], [-0.92, 3.85, 24.21], [-7.88, 12.67, 49.21], [-6.1, 14.1, 48.72], [2.0, 4.96, 48.63], [-7.44, 10.52, 48.38], [0.14, 1.92, 47.34], [-0.3, 4.36, 47.39], [-5.66, 10.89, 46.65], [2.94, 6.17, 46.57], [-5.0, 13.34, 46.6], [-4.51, 15.78, 46.51], [1.31, 4.75, 45.54], [-7.2, 13.72, 45.61], [-7.39, 10.45, 44.75], [-3.97, 12.65, 44.46], [-0.99, 1.56, 44.45], [-2.16, 14.03, 43.56], [-7.91, 12.6, 43.56], [1.95, 6.84, 42.68], [-5.64, 12.24, 42.68], [0.76, 3.35, 42.38], [-3.29, 14.73, 41.49], [-8.53, 11.47, 41.48], [2.44, 3.76, 40.6], [-5.03, 13.32, 40.57], [3.01, 6.19, 40.57], [-1.02, 2.92, 40.53], [-6.77, 11.89, 39.63], [-6.12, 9.46, 39.65], [0.66, 3.33, 38.75], [4.06, 5.54, 38.45], [-4.43, 14.39, 38.45], [-7.91, 12.6, 37.57], [-6.76, 8.33, 37.57], [-6.09, 13.97, 36.69], [2.4, 5.11, 36.69], [-7.28, 10.48, 36.39], [0.16, 1.91, 35.51], [-0.49, 4.34, 35.49], [-5.6, 10.88, 34.62], [3.01, 6.19, 34.58], [-5.03, 13.31, 34.58], [-4.46, 15.74, 34.54], [1.26, 4.77, 33.65], [-7.27, 13.73, 33.66], [-7.38, 10.45, 32.76], [-3.98, 12.66, 32.46], [-0.99, 1.56, 32.46], [-2.16, 14.03, 31.58], [-7.91, 12.6, 31.59], [1.94, 6.85, 30.65], [-5.64, 12.24, 30.69], [0.77, 3.36, 30.39], [-3.33, 14.69, 29.56], [-8.59, 11.44, 29.59], [2.5, 3.78, 28.64], [-5.02, 13.32, 28.55], [3.05, 6.18, 28.51], [-1.0, 2.91, 28.47], [-6.96, 11.83, 27.74], [-6.09, 9.51, 27.87], [0.83, 3.33, 26.85], [-4.64, 16.97, 26.51], [-4.24, 14.41, 26.42], [-6.51, 8.62, 25.8], [-0.99, 9.82, 49.21], [-3.8, 5.55, 48.72], [-4.89, 7.81, 48.63], [-0.55, 7.67, 48.38], [-2.16, 10.47, 47.34], [-2.59, 12.91, 47.39], [1.23, 8.04, 46.65], [-3.95, 9.02, 46.57], [-2.71, 4.79, 46.6], [-2.21, 7.23, 46.51], [-5.58, 7.6, 45.54], [-0.3, 10.87, 45.61], [-0.5, 7.6, 44.75], [-1.68, 4.1, 44.46], [-3.29, 10.11, 44.45], [0.13, 5.48, 43.56], [-1.01, 9.75, 43.56], [-4.94, 9.69, 42.68], [1.26, 9.39, 42.68], [-1.54, 11.9, 42.38], [-0.99, 6.18, 41.49], [-1.64, 8.62, 41.48], [-4.46, 6.61, 40.6], [-2.74, 4.77, 40.57], [-3.88, 9.04, 40.57], [-3.31, 11.47, 40.53], [0.12, 9.04, 39.63], [0.77, 6.61, 39.65], [-1.64, 11.88, 38.75], [-2.83, 8.39, 38.45], [-2.14, 5.84, 38.45], [-1.02, 9.75, 37.57], [0.13, 5.48, 37.57], [-3.79, 5.42, 36.69], [-4.49, 7.96, 36.69], [-0.39, 7.63, 36.39], [-2.14, 10.46, 35.51], [-2.79, 12.89, 35.49], [1.29, 8.03, 34.62], [-3.88, 9.04, 34.58], [-2.73, 4.76, 34.58], [-2.16, 7.19, 34.54], [-5.63, 7.62, 33.65], [-0.38, 10.88, 33.66], [-0.49, 7.6, 32.76], [-1.68, 4.11, 32.46], [-3.28, 10.11, 32.46], [0.13, 5.48, 31.58], [-1.01, 9.75, 31.59], [-4.94, 9.72, 30.72], [1.25, 9.39, 30.67], [-1.53, 11.92, 30.4], [-1.02, 6.1, 29.49], [-1.66, 8.54, 29.6], [-4.43, 6.68, 28.64], [-2.81, 4.77, 28.51], [-3.79, 9.09, 28.62], [-3.24, 11.54, 28.5], [-0.1, 8.89, 27.7], [0.73, 6.48, 27.55], [-1.5, 12.18, 26.74], [-2.44, 8.54, 26.6], [-2.31, 5.97, 26.39], [-0.21, 5.16, 25.76]], "largest_force_eV_per_A": 0.041}, "notes_on_the_results": {"warnings": ["Alone, the slab of IrAs₃ has states deep in its gap, as a face that isn't fully reconstructed does. Its bare levels, the dipole and the work may therefore be far from a real surface's, and so may the line-up where the crystals hardly bond.", "The joined cell has next to no gap in r²SCAN, so the offsets depend on how the states there are filled.", "Alone, the slab of IrAs₃ has rearranged, moving an atom of Ir by 1.7 Å. Its bare levels are that slab's, and the work is measured against it."]}, "run_times": ["structure search with the learned potential PET-MAD and D3 (248 atoms): 559 s on 16 vCPUs (AMD EPYC).", "r²SCAN+rVV10 potentials and edges of a bulk crystal in our DFT code, 2 runs (16 to 20 atoms): 7 to 19 s each on 16 vCPUs (AMD EPYC).", "HSE06 band edges of a bulk crystal in our DFT code (20 atoms): 12 s on 60 vCPUs (AMD EPYC).", "HSE06 band edges of a bulk crystal in our DFT code (16 atoms): 31 s on 16 vCPUs (AMD EPYC).", "r²SCAN+rVV10 relaxation of a slab in our DFT code, 5 runs (120 to 248 atoms): 206 to 2,574 s each on 16 vCPUs (Intel Xeon).", "r²SCAN+rVV10 single point of a slab in our DFT code, 2 runs (248 atoms): 293 to 472 s each on 60 vCPUs (Intel Xeon).", "r²SCAN+rVV10 single point of a slab in our DFT code, 3 runs (120 to 128 atoms): 120 to 448 s each on 16 vCPUs (Intel Xeon)."]}